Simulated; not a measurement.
{"material": "P2₁3 RuSi(100) on P4₂/mmc PtS(001)", "family": "junctions of semiconductors and insulators", "design": {"substrate": "PtS", "film": "RuSi", "fit": 1}, "method": "One abrupt interface between two stoichiometric slabs in vacuum, at 0 K, with the film strained to the substrate. Indices are on the axes of each space group's standard setting. Each crystal was relaxed beforehand in r²SCAN+rVV10 in VASP. The learned potential PET-MAD ranked its faces and endings, and with D3 chose the arrangement, and but for magnetic metals and some other magnets set the film's thinning and inner displacements and each slab's far face, which DFT holds as they are. r²SCAN+rVV10 in our DFT code (PAW, 480 eV, dipole correction) relaxed up to 6 Å on each side of the interface, and the same atoms of each slab alone, for up to three pairs of endings. The values are those of the pair with the highest work of separation less the cost of its two cuts, which is the potential's less what the bare slabs gain in DFT. Band edges are those of the unstrained bulk crystals in HSE06, plus any spin–orbit shift from r²SCAN in VASP, lined up by the atoms' potentials in each slab's middle, and followed to the interface along any field there.", "check_against_measurements": {"summary": "The valence offsets were compared with published measurements on 103 pairs, whatever face was measured, and the conduction offsets on 40, many of them derived from measured gaps. They were 0.91 and 0.93 eV off (root mean square). Half of the valence offsets were within 0.38 eV, but 19 missed by over 1 eV, and the worst by 3.9 eV. Sorted afterwards, those with a face that is said to be made neutral by a partly filled plane, or with a warning of a field, did no better than predicting no change, and those with a gap of over 6 eV were about 1.2 eV off. The work and the dipole are unchecked. About a fifth of the library was added after this comparison: most of its magnets, ordered alloys and semimetals, every crystal of over 24 atoms, and those with Pr, Nd or a noble gas.", "properties": {"valence offset": {"bar": "missed, with a mean error in a change of 0.92 eV, against a bar of 0.35 and 1.76 for predicting no change", "least_change_taken_as_resolved": "0.95 eV"}, "conduction offset": {"bar": "missed, with a mean error in a change of 0.70 eV, against a bar of 0.35 and 1.42 for predicting no change", "least_change_taken_as_resolved": "0.95 eV"}}}, "warnings": ["Nothing tests how far the two crystals would react in time, or whether this interface could be grown. Other faces, endings or oxygen contents can give very different values."], "caution": "Some of these results are doubtful; see the notes after them.", "substrate": {"formula": "PtS", "space_group": "P4_2/mmc", "lattice_lengths_A": [3.476, 3.476, 6.121], "face": "(001)", "cells_in_the_ending": 4, "outer_planes_before_relaxing": "S₂, Pt₄ at 1.5 Å", "on_the_relaxed_bare_face": "each element's outermost atom lies at a depth of 0.0 Å for S and 1.3 Å for Pt", "hse06_gap_eV": 1.57, "r2scan_rvv10_gap_without_spin_orbit_coupling_eV": 0.8, "spin_orbit_coupling_included": true, "bare_ionisation_energy_eV": 6.3, "bare_electron_affinity_eV": 4.73}, "film": {"formula": "RuSi", "space_group": "P2_13", "lattice_lengths_A": [4.701, 4.701, 4.701], "face": "(100)", "cells_in_the_ending": 1, "outer_planes_before_relaxing": "RuSi, RuSi at 1.1 Å, RuSi at 2.4 Å", "on_the_relaxed_bare_face": "each element's outermost atom lies at a depth of 0.0 Å for Ru and 0.0 Å for Si", "note": "The lattice lengths are the unstrained crystal's, and the bare levels the strained film's.", "hse06_gap_eV": 0.7, "r2scan_rvv10_gap_without_spin_orbit_coupling_eV": 0.3, "spin_orbit_coupling_included": true, "bare_ionisation_energy_eV": 5.03, "bare_electron_affinity_eV": 4.33}, "fit": "2 cells of RuSi(100) on 4 of PtS(001), with [011] along [100], in 48.3 Å² and 144 atoms; the film is strained by +4.6% and +4.6% in the plane and −4.3% along its normal", "values": {"valence_offset_eV": 0.47, "conduction_offset_eV": -0.4, "work_of_separation_J_per_m2": 2.31, "shortest_distance_across_A": 2.32, "interface_dipole_eV": -0.8, "alignment": "straddling (type I), with the lower conduction edge in RuSi and the higher valence edge in RuSi"}, "standard_errors": {}, "definitions": {"valence_offset_eV": "The film's valence edge less the substrate's.", "conduction_offset_eV": "The film's conduction edge less the substrate's.", "work_of_separation_J_per_m2": "The energy to part the interface into two relaxed slabs, with the film still strained.", "shortest_distance_across_A": "The shortest distance between an atom of the substrate and one of the film.", "interface_dipole_eV": "How far joining raises the film's levels against the substrate's, from where a common vacuum level puts them."}, "search": ["the learned potential PET-MAD, with D3's dispersion, relaxed 32 placings, and has a work of separation of 2.68 J/m² for this one", "PtS(001) is made neutral by a partly filled outer plane, and ends, before relaxing and in 4 cells of its face, in S₂, Pt₄ at 1.5 Å", "RuSi ends, before relaxing and in one cell of its face, in RuSi, RuSi at 1.1 Å, RuSi at 2.4 Å", "RuSi is chiral, and the search may have laid it in either hand"], "other_endings": [], "bonding": "shortest distance across 2.32 Å (Ru–S, the film's atom first); contacts within 1.17 times their covalent radii and 0.7 Å of both atoms' shortest: Ru–S 8.3 per nm² at 2.32–2.36 Å, Si–Pt 4.1 per nm² at 2.39 Å, Ru–Pt 8.3 per nm² at 2.79–2.82 Å", "structure": {"cell_A": [[6.953, 0.0, 0.0], [0.0, 6.953, 0.0], [0.0, 0.0, 60.48]], "symbols": "S S Pt Pt Pt Pt S S S S Pt Pt Pt Pt S S S S Pt Pt Pt Pt S S S S Pt Pt Pt Pt S S S S Pt Pt Pt Pt S S S S Pt Pt Pt Pt S S S S Pt Pt Pt Pt S S S S Pt Pt Pt Pt S S Ru Si Si Ru Ru Si Si Ru Ru Si Si Ru Ru Si Si Ru Ru Si Si Ru Ru Si Si Ru Ru Si Si Ru Ru Si Si Ru Ru Si Si Ru Ru Si Si Ru Ru Si Si Ru Ru Si Si Ru Ru Si Si Ru Ru Si Si Ru Ru Si Si Ru Ru Si Si Ru Ru Si Si Ru Ru Si Si Ru Ru Si Si Ru Ru Si Si Ru", "substrate_atoms": 64, "positions_from_the_learned_potential_A": [[6.93, 1.74, 7.43], [3.45, 1.75, 7.43], [5.18, 0.44, 8.74], [5.18, 3.04, 8.74], [1.71, 0.44, 8.74], [1.71, 3.04, 8.74], [6.92, 6.9, 10.11], [6.92, 3.52, 10.11], [3.44, 6.91, 10.11], [3.44, 3.52, 10.11], [6.94, 5.21, 11.65], [6.94, 1.74, 11.65], [3.46, 5.21, 11.65], [3.46, 1.74, 11.65], [0.0, 0.0, 13.18], [0.0, 3.48, 13.18], [3.48, 0.0, 13.18], [3.48, 3.48, 13.18], [5.21, 0.0, 14.71], [5.21, 3.48, 14.71], [1.74, 0.0, 14.71], [1.74, 3.48, 14.71], [0.0, 0.0, 16.24], [0.0, 3.48, 16.24], [3.48, 0.0, 16.24], [3.48, 3.48, 16.24], [0.0, 5.21, 17.77], [0.0, 1.74, 17.77], [3.48, 5.21, 17.77], [3.48, 1.74, 17.77], [0.0, 0.0, 19.3], [0.0, 3.48, 19.3], [3.48, 0.0, 19.3], [3.48, 3.48, 19.3], [5.21, 0.0, 20.83], [5.21, 3.48, 20.83], [1.74, 0.0, 20.83], [1.74, 3.48, 20.83], [0.0, 0.0, 22.36], [0.0, 3.48, 22.36], [3.48, 0.0, 22.36], [3.48, 3.48, 22.36], [0.0, 5.21, 23.89], [0.0, 1.74, 23.89], [3.48, 5.21, 23.89], [3.48, 1.74, 23.89], [0.0, 0.0, 25.42], [0.0, 3.48, 25.42], [3.48, 0.0, 25.42], [3.48, 3.48, 25.42], [5.22, 0.1, 26.94], [5.21, 3.42, 26.94], [1.73, 6.9, 26.94], [1.75, 3.57, 26.94], [6.95, 0.06, 28.53], [0.01, 3.53, 28.42], [3.49, 0.05, 28.42], [3.47, 3.53, 28.53], [6.45, 5.24, 29.89], [0.13, 1.83, 30.13], [3.61, 5.31, 30.13], [2.97, 1.76, 29.9], [5.74, 3.39, 31.08], [2.26, 6.87, 31.08], [1.06, 4.48, 53.05], [5.51, 3.21, 53.04], [6.33, 6.31, 52.44], [0.36, 1.64, 52.29], [6.26, 4.23, 51.01], [5.27, 1.63, 50.94], [1.1, 2.21, 50.12], [3.74, 3.34, 50.01], [1.18, 4.24, 48.84], [5.77, 3.38, 48.72], [6.36, 6.27, 47.88], [0.26, 1.67, 47.77], [6.31, 4.24, 46.59], [5.18, 1.62, 46.49], [1.12, 2.21, 45.62], [3.74, 3.34, 45.52], [1.17, 4.24, 44.34], [5.77, 3.38, 44.24], [6.36, 6.27, 43.38], [0.26, 1.67, 43.27], [6.31, 4.24, 42.1], [5.18, 1.62, 41.99], [1.12, 2.21, 41.13], [3.74, 3.34, 41.02], [1.17, 4.24, 39.85], [5.77, 3.38, 39.74], [6.36, 6.27, 38.88], [0.26, 1.67, 38.77], [6.31, 4.24, 37.6], [5.18, 1.62, 37.49], [1.12, 2.19, 36.62], [3.75, 3.34, 36.52], [1.17, 4.23, 35.36], [5.79, 3.35, 35.29], [6.4, 6.27, 34.39], [0.27, 1.71, 34.25], [6.33, 4.19, 33.15], [5.19, 1.38, 32.98], [1.31, 2.42, 32.16], [3.63, 3.34, 32.09], [4.54, 1.0, 53.05], [2.03, 6.69, 53.04], [2.85, 2.83, 52.44], [3.84, 5.12, 52.29], [2.78, 0.76, 51.01], [1.79, 5.11, 50.94], [4.58, 5.69, 50.12], [0.27, 6.81, 50.01], [4.65, 0.76, 48.84], [2.29, 6.86, 48.72], [2.88, 2.8, 47.88], [3.73, 5.15, 47.77], [2.83, 0.77, 46.59], [1.7, 5.1, 46.49], [4.59, 5.69, 45.62], [0.26, 6.81, 45.52], [4.64, 0.76, 44.34], [2.29, 6.86, 44.24], [2.88, 2.8, 43.38], [3.73, 5.15, 43.27], [2.83, 0.77, 42.1], [1.7, 5.1, 41.99], [4.59, 5.69, 41.13], [0.26, 6.81, 41.02], [4.64, 0.76, 39.85], [2.29, 6.86, 39.74], [2.88, 2.8, 38.88], [3.73, 5.15, 38.77], [2.83, 0.77, 37.6], [1.7, 5.1, 37.49], [4.59, 5.67, 36.62], [0.28, 6.81, 36.52], [4.65, 0.75, 35.36], [2.32, 6.83, 35.28], [2.92, 2.79, 34.39], [3.75, 5.18, 34.25], [2.86, 0.71, 33.15], [1.71, 4.85, 32.98], [4.78, 5.9, 32.16], [0.16, 6.82, 32.09]], "relaxed_positions_A": [[6.93, 1.74, 7.43], [3.45, 1.75, 7.43], [5.18, 0.44, 8.74], [5.18, 3.04, 8.74], [1.71, 0.44, 8.74], [1.71, 3.04, 8.74], [6.92, 6.9, 10.11], [6.92, 3.52, 10.11], [3.44, 6.91, 10.11], [3.44, 3.52, 10.11], [6.94, 5.21, 11.65], [6.94, 1.74, 11.65], [3.46, 5.21, 11.65], [3.46, 1.74, 11.65], [0.0, 0.0, 13.18], [0.0, 3.48, 13.18], [3.48, 0.0, 13.18], [3.48, 3.48, 13.18], [5.21, 0.0, 14.71], [5.21, 3.48, 14.71], [1.74, 0.0, 14.71], [1.74, 3.48, 14.71], [0.0, 0.0, 16.24], [0.0, 3.48, 16.24], [3.48, 0.0, 16.24], [3.48, 3.48, 16.24], [0.0, 5.21, 17.77], [0.0, 1.74, 17.77], [3.48, 5.21, 17.77], [3.48, 1.74, 17.77], [0.0, 0.0, 19.3], [0.0, 3.48, 19.3], [3.48, 0.0, 19.3], [3.48, 3.48, 19.3], [5.21, 0.0, 20.83], [5.21, 3.48, 20.83], [1.74, 0.0, 20.83], [1.74, 3.48, 20.83], [0.0, 0.0, 22.36], [0.0, 3.48, 22.36], [3.48, 0.0, 22.36], [3.48, 3.48, 22.36], [0.0, 5.21, 23.89], [0.0, 1.74, 23.89], [3.48, 5.21, 23.89], [3.48, 1.74, 23.89], [0.0, 0.0, 25.42], [0.0, 3.48, 25.42], [3.48, 0.0, 25.42], [3.48, 3.48, 25.42], [5.22, 0.12, 26.94], [5.21, 3.42, 26.94], [1.74, 6.89, 26.94], [1.75, 3.6, 26.94], [6.95, 0.09, 28.52], [0.01, 3.55, 28.43], [3.49, 0.08, 28.43], [3.47, 3.57, 28.52], [6.42, 5.28, 29.89], [0.1, 1.87, 30.16], [3.58, 5.35, 30.16], [2.94, 1.8, 29.89], [5.74, 3.45, 31.1], [2.26, 6.93, 31.1], [1.0, 4.45, 53.11], [5.44, 3.18, 53.09], [6.26, 6.28, 52.49], [0.3, 1.61, 52.34], [6.19, 4.21, 51.06], [5.2, 1.61, 51.0], [1.03, 2.18, 50.17], [3.67, 3.31, 50.07], [1.11, 4.21, 48.89], [5.7, 3.35, 48.78], [6.29, 6.25, 47.93], [0.19, 1.65, 47.82], [6.24, 4.22, 46.65], [5.11, 1.6, 46.54], [1.05, 2.18, 45.68], [3.67, 3.31, 45.57], [1.1, 4.21, 44.4], [5.7, 3.35, 44.29], [6.29, 6.25, 43.43], [0.19, 1.65, 43.32], [6.24, 4.22, 42.15], [5.11, 1.6, 42.04], [1.05, 2.18, 41.18], [3.67, 3.31, 41.08], [1.1, 4.21, 39.9], [5.7, 3.35, 39.79], [6.29, 6.25, 38.93], [0.19, 1.65, 38.83], [6.24, 4.22, 37.65], [5.11, 1.6, 37.55], [1.05, 2.16, 36.67], [3.68, 3.3, 36.57], [1.1, 4.2, 35.41], [5.71, 3.32, 35.32], [6.33, 6.28, 34.42], [0.2, 1.68, 34.29], [6.26, 4.21, 33.23], [5.1, 1.33, 33.0], [1.25, 2.38, 32.2], [3.62, 3.33, 32.12], [4.47, 0.98, 53.11], [1.96, 6.66, 53.09], [2.78, 2.8, 52.49], [3.77, 5.09, 52.34], [2.71, 0.73, 51.06], [1.72, 5.08, 51.0], [4.51, 5.66, 50.17], [0.2, 6.79, 50.07], [4.58, 0.73, 48.89], [2.22, 6.83, 48.78], [2.81, 2.77, 47.93], [3.66, 5.12, 47.82], [2.76, 0.74, 46.65], [1.64, 5.07, 46.54], [4.53, 5.66, 45.68], [0.19, 6.78, 45.57], [4.58, 0.73, 44.4], [2.22, 6.83, 44.29], [2.81, 2.77, 43.43], [3.66, 5.12, 43.32], [2.76, 0.74, 42.15], [1.64, 5.07, 42.04], [4.53, 5.66, 41.18], [0.19, 6.78, 41.08], [4.58, 0.73, 39.9], [2.22, 6.83, 39.79], [2.81, 2.77, 38.93], [3.66, 5.12, 38.83], [2.76, 0.74, 37.65], [1.64, 5.07, 37.55], [4.53, 5.64, 36.67], [0.21, 6.78, 36.57], [4.58, 0.72, 35.41], [2.23, 6.79, 35.32], [2.85, 2.8, 34.42], [3.67, 5.16, 34.29], [2.79, 0.74, 33.23], [1.63, 4.81, 33.0], [4.73, 5.86, 32.2], [0.14, 6.81, 32.12]], "largest_force_eV_per_A": 0.023}, "notes_on_the_results": {"warnings": ["PtS's bare levels, and so the dipole, are those of its partly filled plane, and may be far from a real surface's. So may the line-up, where the crystals hardly bond.", "Alone, the slab of RuSi has states deep in its gap, as a face that isn't fully reconstructed does. Its bare levels, the dipole and the work may therefore be far from a real surface's, and so may the line-up where the crystals hardly bond.", "The joined cell has next to no gap in r²SCAN, so the offsets depend on how the states there are filled.", "The joined cell has rearranged, moving an atom of S in PtS by 1.3 Å, and another search could end elsewhere.", "Alone, the slab of PtS has rearranged, moving an atom of S by 1.8 Å, much as in the joined cell. Its bare levels are that slab's, and the work is measured against it."]}, "run_times": ["structure search with the learned potential PET-MAD and D3 (144 atoms): 242 s on 16 vCPUs (Intel Xeon).", "r²SCAN+rVV10 potentials and edges of a bulk crystal in our DFT code, 2 runs (4 to 8 atoms): 6 to 8 s each on 16 vCPUs (AMD EPYC, Intel Xeon).", "HSE06 band edges of a bulk crystal in our DFT code, 2 runs (4 to 8 atoms): 8 to 9 s each on 16 vCPUs (AMD EPYC, Intel Xeon).", "r²SCAN+rVV10 relaxation of a slab in our DFT code, 3 runs (64 to 144 atoms): 88 to 377 s each on 16 vCPUs (Intel Xeon).", "r²SCAN+rVV10 single point of a slab in our DFT code, 3 runs (64 to 144 atoms): 108 to 756 s each on 16 vCPUs (Intel Xeon)."]}